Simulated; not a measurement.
{"material": "I-42d CuGaSe₂(110) on F-43m CdTe(110)", "family": "junctions of semiconductors and insulators", "design": {"substrate": "CdTe", "film": "CuGaSe2", "fit": 1}, "method": "One abrupt interface between two stoichiometric slabs in vacuum, at 0 K, with the film strained to the substrate. Indices are on the axes of each space group's standard setting. Each crystal was relaxed beforehand in r²SCAN+rVV10 in VASP. The learned potential PET-MAD ranked its faces and endings, and with D3 chose the arrangement, and but for magnetic metals and some other magnets set the film's thinning and inner displacements and each slab's far face, which DFT holds as they are. r²SCAN+rVV10 in our DFT code (PAW, 480 eV, dipole correction) relaxed up to 6 Å on each side of the interface, and the same atoms of each slab alone, for up to three pairs of endings. The values are those of the pair with the highest work of separation less the cost of its two cuts, which is the potential's less what the bare slabs gain in DFT. Band edges are those of the unstrained bulk crystals in HSE06, plus any spin–orbit shift from r²SCAN in VASP, lined up by the atoms' potentials in each slab's middle, and followed to the interface along any field there.", "check_against_measurements": {"summary": "The valence offsets were compared with published measurements on 103 pairs, whatever face was measured, and the conduction offsets on 40, many of them derived from measured gaps. They were 0.91 and 0.93 eV off (root mean square). Half of the valence offsets were within 0.38 eV, but 19 missed by over 1 eV, and the worst by 3.9 eV. Sorted afterwards, those with a face that is said to be made neutral by a partly filled plane, or with a warning of a field, did no better than predicting no change, and those with a gap of over 6 eV were about 1.2 eV off. The work and the dipole are unchecked. About a fifth of the library was added after this comparison: most of its magnets, ordered alloys and semimetals, every crystal of over 24 atoms, and those with Pr, Nd or a noble gas.", "properties": {"valence offset": {"bar": "missed, with a mean error in a change of 0.92 eV, against a bar of 0.35 and 1.76 for predicting no change", "least_change_taken_as_resolved": "0.95 eV"}, "conduction offset": {"bar": "missed, with a mean error in a change of 0.70 eV, against a bar of 0.35 and 1.42 for predicting no change", "least_change_taken_as_resolved": "0.95 eV"}}}, "known_limit": "Our DFT code often warns that a k-mesh, which is shifted off Γ, lacks the crystal's symmetry. For 107 bulk crystals with that warning, the HSE06 gaps were within 0.1 eV of VASP's. Its effect on the slabs is untested.", "warnings": ["Nothing tests how far the two crystals would react in time, or whether this interface could be grown. Other faces, endings or oxygen contents can give very different values."], "substrate": {"formula": "CdTe", "space_group": "F-43m", "lattice_lengths_A": [6.527, 6.527, 6.527], "face": "(110)", "cells_in_the_ending": 1, "outer_planes_before_relaxing": "CdTe, CdTe at 2.3 Å", "on_the_relaxed_bare_face": "each element's outermost atom lies at a depth of 0.0 Å for Te and 0.8 Å for Cd", "hse06_gap_eV": 1.29, "r2scan_rvv10_gap_without_spin_orbit_coupling_eV": 1.17, "spin_orbit_coupling_included": true, "bare_ionisation_energy_eV": 5.45, "bare_electron_affinity_eV": 4.16}, "film": {"formula": "CuGaSe2", "space_group": "I-42d", "lattice_lengths_A": [5.594, 5.594, 11.04], "face": "(110)", "cells_in_the_ending": 1, "outer_planes_before_relaxing": "CuGaSe₂, CuGaSe₂ at 2.0 Å", "on_the_relaxed_bare_face": "each element's outermost atom lies at a depth of 0.0 Å for Se, 0.9 Å for Cu and 0.9 Å for Ga", "note": "The lattice lengths are the unstrained crystal's, and the bare levels the strained film's.", "hse06_gap_eV": 1.36, "r2scan_rvv10_gap_without_spin_orbit_coupling_eV": 0.59, "spin_orbit_coupling_included": true, "bare_ionisation_energy_eV": 5.61, "bare_electron_affinity_eV": 4.24}, "fit": "2 cells of CuGaSe₂(110) on 3 of CdTe(110), with [1-10] along [1-1-2], in 90.4 Å² and 156 atoms; the film is strained by +2.4% and +1.0% in the plane and −1.3% along its normal", "values": {"valence_offset_eV": 0.27, "conduction_offset_eV": 0.34, "work_of_separation_J_per_m2": 0.3, "shortest_distance_across_A": 2.7, "interface_dipole_eV": 0.43, "alignment": "staggered (type II), with the lower conduction edge in CdTe and the higher valence edge in CuGaSe₂"}, "standard_errors": {}, "definitions": {"valence_offset_eV": "The film's valence edge less the substrate's.", "conduction_offset_eV": "The film's conduction edge less the substrate's.", "work_of_separation_J_per_m2": "The energy to part the interface into two relaxed slabs, with the film still strained.", "shortest_distance_across_A": "The shortest distance between an atom of the substrate and one of the film.", "interface_dipole_eV": "How far joining raises the film's levels against the substrate's, from where a common vacuum level puts them."}, "search": ["the learned potential PET-MAD, with D3's dispersion, relaxed 32 placings, and has a work of separation of 0.33 J/m² for this one", "CdTe ends, before relaxing and in one cell of its face, in CdTe, CdTe at 2.3 Å", "CuGaSe₂ ends, before relaxing and in one cell of its face, in CuGaSe₂, CuGaSe₂ at 2.0 Å"], "other_endings": [], "bonding": "shortest distance across 2.70 Å (Se–Cd, the film's atom first); contacts within 1.17 times their covalent radii and 0.7 Å of both atoms' shortest: Se–Cd 2.2 per nm² at 2.70–2.85 Å, Ga–Te 2.2 per nm² at 2.76–2.77 Å, Cu–Cd 1.1 per nm² at 2.81 Å", "structure": {"cell_A": [[4.615, 6.527, 0.0], [-9.23, 6.527, 0.0], [0.0, 0.0, 60.48]], "symbols": "Cd Te Cd Te Cd Te Cd Te Cd Te Cd Te Cd Te Cd Te Cd Te Cd Te Cd Te Cd Te Cd Te Cd Te Cd Te Cd Te Cd Te Cd Te Cd Te Cd Te Cd Te Cd Te Cd Te Cd Te Cd Te Cd Te Cd Te Cd Te Cd Te Cd Te Se Cu Ga Se Se Cu Ga Se Se Cu Ga Se Se Cu Ga Se Se Cu Ga Se Se Cu Ga Se Se Cu Ga Se Se Cu Ga Se Se Cu Ga Se Se Cu Ga Se Se Cu Ga Se Se Cu Ga Se Se Cu Ga Se Se Cu Ga Se Se Cu Ga Se Se Cu Ga Se Se Cu Ga Se Se Cu Ga Se Se Cu Ga Se Se Cu Ga Se Se Cu Ga Se Se Cu Ga Se Se Cu Ga Se Se Cu Ga Se", "substrate_atoms": 60, "positions_from_the_learned_potential_A": [[-2.31, 10.26, 8.44], [-4.62, 11.57, 7.63], [-4.62, 6.46, 10.05], [-2.31, 8.11, 10.18], [-2.31, 9.79, 12.44], [-4.62, 11.42, 12.44], [-4.62, 13.05, 14.75], [-2.31, 8.16, 14.75], [-2.31, 9.79, 17.06], [-4.62, 11.42, 17.06], [-4.62, 6.53, 19.37], [-2.31, 8.16, 19.37], [-2.31, 9.79, 21.68], [-4.62, 11.42, 21.68], [-4.62, 6.53, 23.98], [-2.31, 8.16, 23.98], [-2.31, 9.79, 26.31], [-4.68, 11.27, 26.16], [-4.86, 7.05, 27.97], [-2.47, 8.31, 28.8], [2.3, 3.73, 8.44], [-0.0, 5.04, 7.63], [-4.62, 12.99, 10.05], [-6.93, 8.11, 10.18], [2.31, 3.26, 12.44], [0.0, 4.9, 12.44], [0.0, 6.53, 14.75], [-6.92, 8.16, 14.75], [2.31, 3.26, 17.06], [0.0, 4.9, 17.06], [0.0, 0.0, 19.37], [-6.92, 8.16, 19.37], [-6.92, 9.79, 21.68], [0.0, 4.9, 21.68], [0.0, 0.0, 23.98], [-6.92, 8.16, 23.98], [2.06, 3.4, 26.11], [-0.12, 5.13, 26.43], [-4.27, 12.71, 28.48], [-7.21, 8.38, 28.35], [-2.31, 3.73, 8.44], [-4.62, 5.04, 7.63], [-0.0, 6.46, 10.05], [2.3, 8.11, 10.18], [-2.31, 3.26, 12.44], [-4.62, 4.9, 12.44], [-4.62, 6.53, 14.75], [2.31, 8.16, 14.75], [-2.31, 3.26, 17.06], [-4.62, 4.9, 17.06], [0.0, 6.53, 19.37], [2.31, 8.16, 19.37], [-2.31, 3.26, 21.68], [-4.62, 4.9, 21.68], [0.0, 6.53, 23.98], [2.31, 8.16, 23.98], [-2.19, 3.21, 26.37], [-4.57, 4.83, 26.31], [-0.01, 6.68, 28.88], [2.65, 7.9, 28.57], [2.11, 5.26, 52.53], [-0.55, 9.48, 51.95], [-2.77, 6.4, 51.96], [-2.48, 8.52, 52.85], [-5.84, 8.48, 50.58], [-3.43, 9.13, 50.74], [0.95, 6.04, 50.57], [-3.6, 11.64, 50.58], [-2.42, 8.47, 48.66], [-2.47, 6.04, 48.67], [-0.12, 9.31, 48.64], [2.17, 5.23, 48.61], [-3.58, 11.76, 46.71], [1.0, 6.05, 46.68], [-3.6, 9.31, 46.69], [-5.91, 8.47, 46.66], [2.17, 5.21, 44.75], [-0.15, 9.32, 44.73], [-2.45, 6.04, 44.73], [-2.43, 8.49, 44.71], [-5.89, 8.49, 42.8], [-3.61, 9.32, 42.78], [1.01, 6.04, 42.78], [-3.6, 11.74, 42.76], [-2.44, 8.47, 40.85], [-2.46, 6.05, 40.83], [-0.14, 9.3, 40.83], [2.18, 5.23, 40.81], [-3.58, 11.76, 38.9], [1.0, 6.05, 38.87], [-3.6, 9.31, 38.88], [-5.91, 8.47, 38.86], [2.17, 5.21, 36.94], [-0.15, 9.32, 36.92], [-2.45, 6.04, 36.92], [-2.43, 8.49, 36.9], [-5.94, 8.52, 35.03], [-3.67, 9.33, 35.0], [1.04, 6.05, 34.97], [-3.6, 11.75, 34.92], [-2.44, 8.44, 33.13], [-2.17, 6.02, 32.86], [-0.22, 9.35, 33.29], [2.2, 5.25, 32.97], [-3.55, 11.75, 30.91], [-6.17, 6.16, 31.66], [-3.46, 9.36, 31.12], [-5.71, 8.45, 31.27], [-4.81, 5.26, 52.53], [1.76, 2.95, 51.95], [4.15, 6.4, 51.96], [-0.17, 1.99, 52.85], [1.09, 8.48, 50.58], [-1.12, 2.61, 50.74], [-5.97, 6.04, 50.57], [-1.3, 5.11, 50.58], [-0.11, 1.94, 48.66], [-4.78, 12.57, 48.67], [-7.04, 9.31, 48.64], [-4.75, 5.23, 48.61], [-1.28, 5.23, 46.71], [-5.92, 6.05, 46.68], [-1.29, 2.78, 46.69], [1.02, 8.47, 46.66], [-4.75, 5.21, 44.75], [-7.08, 9.32, 44.73], [-4.75, 12.57, 44.73], [-0.12, 1.96, 44.71], [1.03, 8.49, 42.8], [-1.3, 2.79, 42.78], [-5.91, 6.04, 42.78], [-1.29, 5.21, 42.76], [-0.14, 1.95, 40.85], [-4.77, 12.58, 40.83], [-7.06, 9.3, 40.83], [-4.74, 5.23, 40.81], [-1.28, 5.23, 38.9], [-5.92, 6.05, 38.87], [-1.29, 2.78, 38.88], [1.02, 8.47, 38.86], [-4.75, 5.21, 36.94], [-7.08, 9.32, 36.92], [-4.75, 12.57, 36.92], [-0.12, 1.96, 36.9], [1.12, 8.48, 35.09], [-1.2, 2.75, 34.85], [-5.91, 6.08, 34.98], [-1.24, 5.19, 34.94], [-0.15, 1.93, 32.82], [-4.66, 12.57, 32.89], [-7.07, 9.34, 33.02], [-4.61, 5.23, 33.12], [-1.51, 5.11, 30.72], [0.4, 6.12, 31.65], [-1.59, 2.7, 30.93], [0.72, 8.5, 31.31]], "relaxed_positions_A": [[-2.31, 10.26, 8.44], [-4.62, 11.57, 7.63], [-4.62, 6.46, 10.05], [-2.31, 8.11, 10.18], [-2.31, 9.79, 12.44], [-4.62, 11.42, 12.44], [-4.62, 13.05, 14.75], [-2.31, 8.16, 14.75], [-2.31, 9.79, 17.06], [-4.62, 11.42, 17.06], [-4.62, 6.53, 19.37], [-2.31, 8.16, 19.37], [-2.31, 9.79, 21.68], [-4.62, 11.42, 21.68], [-4.62, 6.53, 23.98], [-2.31, 8.16, 23.98], [-2.31, 9.77, 26.33], [-4.68, 11.26, 26.14], [-4.83, 7.04, 28.0], [-2.45, 8.31, 28.81], [2.3, 3.73, 8.44], [-0.0, 5.04, 7.63], [-4.62, 12.99, 10.05], [-6.93, 8.11, 10.18], [2.31, 3.26, 12.44], [0.0, 4.9, 12.44], [0.0, 6.53, 14.75], [-6.92, 8.16, 14.75], [2.31, 3.26, 17.06], [0.0, 4.9, 17.06], [0.0, 0.0, 19.37], [-6.92, 8.16, 19.37], [-6.92, 9.79, 21.68], [0.0, 4.9, 21.68], [0.0, 0.0, 23.98], [-6.92, 8.16, 23.98], [2.04, 3.4, 26.11], [-0.12, 5.14, 26.43], [-4.28, 12.67, 28.49], [-7.22, 8.33, 28.32], [-2.31, 3.73, 8.44], [-4.62, 5.04, 7.63], [-0.0, 6.46, 10.05], [2.3, 8.11, 10.18], [-2.31, 3.26, 12.44], [-4.62, 4.9, 12.44], [-4.62, 6.53, 14.75], [2.31, 8.16, 14.75], [-2.31, 3.26, 17.06], [-4.62, 4.9, 17.06], [0.0, 6.53, 19.37], [2.31, 8.16, 19.37], [-2.31, 3.26, 21.68], [-4.62, 4.9, 21.68], [0.0, 6.53, 23.98], [2.31, 8.16, 23.98], [-2.18, 3.2, 26.37], [-4.57, 4.82, 26.31], [0.0, 6.68, 28.91], [2.66, 7.89, 28.56], [2.11, 5.27, 52.53], [-0.55, 9.49, 51.96], [-2.77, 6.41, 51.96], [-2.48, 8.53, 52.85], [-5.83, 8.49, 50.58], [-3.43, 9.14, 50.75], [0.96, 6.05, 50.58], [-3.6, 11.65, 50.58], [-2.42, 8.48, 48.66], [-2.47, 6.05, 48.67], [-0.11, 9.32, 48.64], [2.17, 5.24, 48.61], [-3.58, 11.76, 46.71], [1.0, 6.06, 46.68], [-3.6, 9.31, 46.69], [-5.91, 8.48, 46.67], [2.17, 5.22, 44.75], [-0.15, 9.32, 44.73], [-2.44, 6.05, 44.73], [-2.43, 8.5, 44.72], [-5.89, 8.5, 42.8], [-3.61, 9.32, 42.78], [1.02, 6.05, 42.78], [-3.6, 11.74, 42.76], [-2.44, 8.48, 40.85], [-2.46, 6.06, 40.83], [-0.14, 9.31, 40.83], [2.18, 5.24, 40.81], [-3.58, 11.76, 38.9], [1.0, 6.06, 38.88], [-3.6, 9.31, 38.88], [-5.91, 8.48, 38.86], [2.17, 5.22, 36.95], [-0.15, 9.32, 36.92], [-2.44, 6.05, 36.93], [-2.43, 8.5, 36.91], [-5.94, 8.53, 35.03], [-3.68, 9.34, 35.01], [1.05, 6.05, 34.97], [-3.6, 11.76, 34.92], [-2.43, 8.45, 33.14], [-2.19, 6.03, 32.86], [-0.2, 9.36, 33.29], [2.18, 5.26, 32.95], [-3.55, 11.76, 30.92], [-6.16, 6.17, 31.62], [-3.47, 9.37, 31.15], [-5.7, 8.47, 31.24], [-4.81, 5.27, 52.53], [1.76, 2.96, 51.96], [4.16, 6.41, 51.96], [-0.17, 2.0, 52.85], [1.09, 8.49, 50.58], [-1.12, 2.61, 50.75], [-5.97, 6.05, 50.58], [-1.29, 5.12, 50.58], [-0.11, 1.95, 48.66], [-4.78, 12.57, 48.67], [-7.04, 9.32, 48.64], [-4.75, 5.24, 48.61], [-1.28, 5.24, 46.71], [-5.92, 6.06, 46.68], [-1.29, 2.79, 46.69], [1.02, 8.48, 46.67], [-4.75, 5.22, 44.75], [-7.08, 9.32, 44.73], [-4.75, 12.58, 44.73], [-0.12, 1.97, 44.72], [1.03, 8.5, 42.8], [-1.3, 2.8, 42.78], [-5.91, 6.05, 42.78], [-1.29, 5.22, 42.76], [-0.13, 1.95, 40.85], [-4.77, 12.59, 40.83], [-7.06, 9.31, 40.83], [-4.74, 5.24, 40.81], [-1.28, 5.24, 38.9], [-5.92, 6.06, 38.88], [-1.29, 2.79, 38.88], [1.02, 8.48, 38.86], [-4.75, 5.22, 36.95], [-7.08, 9.32, 36.92], [-4.75, 12.58, 36.93], [-0.12, 1.97, 36.91], [1.13, 8.49, 35.1], [-1.21, 2.77, 34.87], [-5.91, 6.09, 34.99], [-1.24, 5.2, 34.93], [-0.15, 1.93, 32.85], [-4.71, 12.57, 32.9], [-7.07, 9.33, 33.01], [-4.6, 5.25, 33.11], [-1.53, 5.1, 30.72], [0.36, 6.14, 31.64], [-1.58, 2.69, 30.95], [0.73, 8.52, 31.29]], "largest_force_eV_per_A": 0.025}, "run_times": ["structure search with the learned potential PET-MAD and D3 (156 atoms): 307 s on 16 vCPUs (AMD EPYC).", "r²SCAN+rVV10 potentials and edges of a bulk crystal in our DFT code, 2 runs (2 to 8 atoms): 4 to 7 s each on 16 vCPUs (AMD EPYC).", "HSE06 band edges of a bulk crystal in our DFT code, 2 runs (2 to 8 atoms): 9 to 14 s each on 16 vCPUs (AMD EPYC).", "r²SCAN+rVV10 relaxation of a slab in our DFT code, 3 runs (60 to 156 atoms): 43 to 383 s each on 16 vCPUs (AMD EPYC).", "r²SCAN+rVV10 single point of a slab in our DFT code, 3 runs (60 to 156 atoms): 77 to 360 s each on 16 vCPUs (AMD EPYC, Intel Xeon)."]}